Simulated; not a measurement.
{"property": "how strain changes a point defect's energies", "host": "zinc-blende AlAs", "formula": "AlAs", "defect": "Fe on a site of Al", "symbol": "Fe_Al", "method": "Plane-wave PAW DFT in our DFT code, in a supercell of 256 sites with one k-point away from Γ, Gaussian smearing of 0.01 eV and no symmetry, at 0 K and without vibrations, dispersion or spin–orbit coupling. Each charge starts from its own lowest site, structure and spin, which a search of many sites, rebonded shapes and random moves had found in r²SCAN and HSE06, without strain. HSE06 relaxed the atoms to 0.005 eV/Å without strain, and to 0.01 at each strain of the series. DD-r²SCAN and r²SCAN each moved the atoms again, without strain. Each method has its own lattice and elastic constants, and its cutoff's middle is 390 eV in HSE06, 570 eV in DD-r²SCAN and 570 eV in r²SCAN. DD-r²SCAN is a dielectric-dependent global hybrid on r²SCAN, whose 12.1% of exact exchange is the inverse of r²SCAN's optical permittivity. G₀W₀ gives only the slope of the host's gap, on r²SCAN's orbitals and lattice and among 6×6×6 k-points. Each relaxed cell was searched for lower electronic states, with an open shell's net spin held. A strained one starts from the unstrained structure and magnetic order, so another form may come lower under strain. Dipoles come from the stress less the perfect supercell's, averaged over the defect's own symmetry. Charged formation energies have Kumagai and Oba's correction, with r²SCAN's static permittivity and its slope in the strain. Their dipoles take the band edge's own slope, in place of the program's estimated offset.", "known_error": "Against measurements, and as a share of their mean size, HSE06 missed the volumes of 12 dopants in Si, Ge, GaAs and diamond by 20% on average, the pressure shifts of 16 levels in Si, Ge, GaAs and InP by 19%, and the traceless dipoles of 6 defects in Si and diamond by 26%, with every clear sign right. Most of those levels' shifts are largely the band's own. No other host was checked, and so no oxide or nitride.", "definitions": "Strain and stress are positive in tension. The conventional cell's a lies along x and its b in the plane of x and y, and tensors are listed as xx, yy, zz, yz, xz and xy. The elastic dipole is minus the formation energy's slope in the strain, with the atoms' chemical potentials fixed. The relaxation volume is that energy's slope in the pressure, where 1 Å³ is 6.24 meV/GPa. It's the crystal's change of volume at a fixed number of sites. An atom's listed neighbours are only its nearest, and may leave out bonds that are over about a tenth longer. A charged defect's values depend on where its electrons go, and have the Fermi level tied to the valence band's top unless they name the conduction band. Where a strain splits either edge, dipoles and slopes take its mean, while the series takes the highest valence state and the lowest conduction one. Under biaxial strain the crystal is a film on the named plane with a free face, and under uniaxial stress a bar along the named direction with free sides, both by linear elasticity. Planes or directions that are alike in HSE06 are listed apart where another method tells them apart. They may be alike only by chance. Otherwise that method's state has less symmetry, or a slight distortion was averaged away in HSE06, and then which of them is singled out is arbitrary.", "notes": ["At some strains the program doubted the state or energy of the charge -1 (changed_orbitals)."], "host_crystal": {"space_group": "F-43m", "a_b_c_Å": {"DD-r²SCAN": [5.667, 5.667, 5.667], "r²SCAN": [5.679, 5.679, 5.679]}, "volume_per_atom_Å3": {"DD-r²SCAN": 22.76, "r²SCAN": 22.89}, "bulk_modulus_GPa": {"DD-r²SCAN": 78, "r²SCAN": 76}, "band_gap_eV": {"DD-r²SCAN": 2.34, "r²SCAN": 1.81}, "gap_under_pressure_meV_per_GPa": {"DD-r²SCAN": -18.4, "r²SCAN": -19.6, "G₀W₀": -13.2}}, "states": [{"charge": 0, "net_spin_μB": 5, "elastic_dipole_eV": {"DD-r²SCAN": [-0.1, -0.1, -0.1, 0.0, 0.0, 0.0], "r²SCAN": [-0.4, -0.4, -0.4, 0.0, 0.0, 0.0]}, "relaxation_volume_Å3": {"DD-r²SCAN": -0.1, "r²SCAN": -0.8}}, {"charge": -1, "net_spin_μB": 4, "elastic_dipole_eV": {"DD-r²SCAN": [1.5, 0.7, 0.7, 0.0, 0.0, 0.0], "r²SCAN": [-0.1, 0.9, -0.1, 0.0, 0.0, 0.0]}, "relaxation_volume_Å3": {"DD-r²SCAN": 1.9, "r²SCAN": 0.5}, "relaxation_volume_with_the_Fermi_level_at_the_conduction_band_Å3": {"DD-r²SCAN": 4.9, "r²SCAN": 3.6}}], "levels": [{"transition": "(0/-1)", "above_the_valence_band_eV": {"DD-r²SCAN": 1.11, "r²SCAN": 0.99}, "growth_of_its_distance_from_the_valence_band_meV_per_GPa": {"DD-r²SCAN": 13, "r²SCAN": 8}, "growth_of_its_distance_from_the_conduction_band_meV_per_GPa": {"DD-r²SCAN": -31, "r²SCAN": -27}}], "agreement_of_the_methods": "Each of the defect's volumes and slopes has 3 methods. Of the 8 that aren't close to zero, they differ on the sign of 2 (the biaxial slope for the charge -1 on (0 1 0) and the biaxial slope for the charge -1 on (1 0 0)), and their range is a median 65% of the largest size. They agree on the order of the charges' volumes. With r²SCAN in VASP at 600 eV, on the same lattice, elastic constants and k-points, the relaxation volume of the charge 0 is -1.8 Å³ against -0.8, which differs by 4% of the host's volume per atom. Its dipole's components change by up to 0.5 eV and its principal values by 0.5, of at most 0.4.", "run_times": ["HSE06 relaxation and search for lower states of the perfect supercell, in our DFT code (256 atoms): 62 s on one H200.", "HSE06 relaxation and search for lower states, in our DFT code, 2 runs (256 atoms): 73 to 218 s each on one H100.", "HSE06 relaxations and searches for lower states under strain of the perfect supercell, in our DFT code, 2 runs (256 atoms): 112 to 215 s each on one H200.", "HSE06 relaxations and searches for lower states under strain of the perfect supercell, in our DFT code (256 atoms): 128 s on one H100.", "HSE06 relaxations and searches for lower states under strain, in our DFT code, 2 runs (256 atoms): 513 to 1,565 s each on one H100.", "DD-r²SCAN relaxation and search for lower states of the perfect supercell, in our DFT code (256 atoms): 118 s on one H200.", "DD-r²SCAN relaxation and search for lower states, in our DFT code, 2 runs (256 atoms): 133 to 248 s each on one H100.", "r²SCAN relaxation and search for lower states of the perfect supercell, in our DFT code (256 atoms): 209 s on 32 vCPUs (AMD EPYC).", "r²SCAN relaxation and search for lower states, in our DFT code, 2 runs (256 atoms): 621 to 1,725 s each on 32 vCPUs (AMD EPYC 9755)."]}